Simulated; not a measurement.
{"formula": "Na3LiRuO5", "space_group": "P-1", "property": "altermagnetism and spin splitting", "method": {"name": "r²SCAN", "program": "dft", "known_error": "Its classing of a given order agreed with a second analysis for all 137 antiferromagnets in our tests, so it is as sure as the calculated order and structure."}, "notes": ["The remaining notes are on the crystal's structure and ground state.", "r²SCAN can choose the wrong magnetic order, or give one to a crystal that really has none."], "caution": "The crystal's structure or ground state is in some doubt; see the notes after the results.", "values": {"is_altermagnet": false, "largest_spin_moment_within_a_sphere_μB": 0.96}, "structure": {"cell": {"a": 5.607, "b": 6.003, "c": 7.286, "alpha": 76.65, "beta": 72.33, "gamma": 72.9}, "sites": [["Na", "2i", 0.017, 0.2462, 0.497], ["Na", "2i", 0.1768, 0.0537, 0.1083], ["Na", "2i", 0.1994, 0.5497, 0.1049], ["Li", "2i", 0.3918, 0.8601, 0.6628], ["Ru", "2i", 0.3999, 0.341, 0.7026], ["O", "2i", 0.1506, 0.1561, 0.7809], ["O", "2i", 0.151, 0.6186, 0.771], ["O", "2i", 0.3461, 0.9194, 0.395], ["O", "2i", 0.3467, 0.4454, 0.4239], ["O", "2i", 0.4837, 0.2687, 0.9364]], "relaxed_in": "r²SCAN", "starting_structure": "a guess, made by putting other elements into another crystal's structure, and relaxing or resizing it with learned potentials"}, "ground_state": {"method": "r²SCAN", "program": "dft", "energy_above_hull_meV_per_atom": 0, "magnetic_order": "antiferromagnetic"}, "notes_on_the_results": {"notes": ["In the calculated order, spins are opposed in all of the Ru–Ru pairs at 3.20 Å. The real crystal's pattern can be another.", "It isn't an altermagnet, since a translation takes one spin's atoms to the other's, which makes the two spins' bands the same at every k-point. None of the orders that were searched is one.", "The remaining notes are on the crystal's structure and ground state.", "Without a U, the gap in r²SCAN of a compound with moments on an open d shell can be several times too narrow.", "The ground state leaves out spin–orbit coupling, which is strong on Ru, and can change or remove the moments, and with them the order and any gap."]}}